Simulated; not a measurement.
{"material": "P2₁/c TaON(11-1) on I-42d AgInTe₂(001)", "family": "junctions of semiconductors and insulators", "design": {"substrate": "AgInTe2", "film": "TaON", "fit": 1}, "method": "One abrupt interface between two stoichiometric slabs in vacuum, at 0 K, with the film strained to the substrate. Indices are on the axes of each space group's standard setting. Each crystal was relaxed beforehand in r²SCAN+rVV10 in VASP. The learned potential PET-MAD ranked its faces and endings, and with D3 chose the arrangement, and but for magnetic metals and some other magnets set the film's thinning and inner displacements and each slab's far face, which DFT holds as they are. r²SCAN+rVV10 in our DFT code (PAW, 480 eV, dipole correction) relaxed up to 6 Å on each side of the interface, and the same atoms of each slab alone, for up to three pairs of endings. The values are those of the pair with the highest work of separation less the cost of its two cuts, which is the potential's less what the bare slabs gain in DFT. Band edges are those of the unstrained bulk crystals in HSE06, plus any spin–orbit shift from r²SCAN in VASP, lined up by the atoms' potentials in each slab's middle, and followed to the interface along any field there.", "check_against_measurements": {"summary": "The valence offsets were compared with published measurements on 103 pairs, whatever face was measured, and the conduction offsets on 40, many of them derived from measured gaps. They were 0.91 and 0.93 eV off (root mean square). Half of the valence offsets were within 0.38 eV, but 19 missed by over 1 eV, and the worst by 3.9 eV. Sorted afterwards, those with a face that is said to be made neutral by a partly filled plane, or with a warning of a field, did no better than predicting no change, and those with a gap of over 6 eV were about 1.2 eV off. The work and the dipole are unchecked. About a fifth of the library was added after this comparison: most of its magnets, ordered alloys and semimetals, every crystal of over 24 atoms, and those with Pr, Nd or a noble gas.", "properties": {"valence offset": {"bar": "missed, with a mean error in a change of 0.92 eV, against a bar of 0.35 and 1.76 for predicting no change", "least_change_taken_as_resolved": "0.95 eV"}, "conduction offset": {"bar": "missed, with a mean error in a change of 0.70 eV, against a bar of 0.35 and 1.42 for predicting no change", "least_change_taken_as_resolved": "0.95 eV"}}}, "known_limit": "Our DFT code often warns that a k-mesh, which is shifted off Γ, lacks the crystal's symmetry. For 107 bulk crystals with that warning, the HSE06 gaps were within 0.1 eV of VASP's. Its effect on the slabs is untested.", "warnings": ["Nothing tests how far the two crystals would react in time, or whether this interface could be grown. Other faces, endings or oxygen contents can give very different values."], "caution": "Some of these results are doubtful; see the notes after them.", "substrate": {"formula": "AgInTe2", "space_group": "I-42d", "lattice_lengths_A": [6.496, 6.496, 12.691], "face": "(001)", "cells_in_the_ending": 1, "outer_planes_before_relaxing": "Te, AgIn at 1.6 Å (the cut goes through a plane of Te₂, and leaves it partly filled, with Te)", "on_the_relaxed_bare_face": "each element's outermost atom lies at a depth of 0.0 Å for Te, 1.8 Å for Ag and 2.1 Å for In", "hse06_gap_eV": 0.8, "r2scan_rvv10_gap_without_spin_orbit_coupling_eV": 0.55, "spin_orbit_coupling_included": true, "bare_ionisation_energy_eV": 5.77, "bare_electron_affinity_eV": 4.97}, "film": {"formula": "TaON", "space_group": "P2_1/c", "lattice_lengths_A": [4.957, 5.031, 5.174], "face": "(11-1)", "cells_in_the_ending": 1, "outer_planes_before_relaxing": "O, N₂ at 0.4 Å, Ta₂O at 1.0 Å, Ta₂O at 1.4 Å", "on_the_relaxed_bare_face": "each element's outermost atom lies at a depth of 0.0 Å for O, 0.3 Å for N and 0.8 Å for Ta", "note": "The lattice lengths are the unstrained crystal's, and the bare levels the strained film's.", "hse06_gap_eV": 3.08, "r2scan_rvv10_gap_without_spin_orbit_coupling_eV": 2.31, "spin_orbit_coupling_included": true, "bare_ionisation_energy_eV": 7.27, "bare_electron_affinity_eV": 4.2}, "fit": "2 cells of TaON(11-1) on 2 of AgInTe₂(001), with [101] along [100], in 84.4 Å² and 200 atoms; the film is strained by +2.9% and −1.2% in the plane and −0.3% along its normal", "values": {"valence_offset_eV": -2.37, "conduction_offset_eV": -0.09, "work_of_separation_J_per_m2": 0.61, "shortest_distance_across_A": 2.15, "interface_dipole_eV": -0.86, "alignment": "between types I and II, as the two conduction edges are nearly level"}, "standard_errors": {}, "definitions": {"valence_offset_eV": "The film's valence edge less the substrate's.", "conduction_offset_eV": "The film's conduction edge less the substrate's.", "work_of_separation_J_per_m2": "The energy to part the interface into two relaxed slabs, with the film still strained.", "shortest_distance_across_A": "The shortest distance between an atom of the substrate and one of the film.", "interface_dipole_eV": "How far joining raises the film's levels against the substrate's, from where a common vacuum level puts them."}, "search": ["the learned potential PET-MAD, with D3's dispersion, relaxed 32 placings, and has a work of separation of 0.68 J/m² for this one", "AgInTe₂ ends, before relaxing and in one cell of its face, in Te, AgIn at 1.6 Å (the cut goes through a plane of Te₂, and leaves it partly filled, with Te)", "TaON ends, before relaxing and in one cell of its face, in O, N₂ at 0.4 Å, Ta₂O at 1.0 Å, Ta₂O at 1.4 Å"], "other_endings": [], "bonding": "shortest distance across 2.15 Å (O–In, the film's atom first); contacts within 1.17 times their covalent radii and 0.7 Å of both atoms' shortest: O–In 1.2 per nm² at 2.15 Å, N–Te 1.2 per nm² at 2.19 Å, N–In 1.2 per nm² at 2.49 Å, Ta–Te 2.4 per nm² at 2.92–3.13 Å", "structure": {"cell_A": [[6.496, 0.0, 0.0], [0.0, 12.993, 0.0], [0.0, 0.0, 53.76]], "symbols": "Te Ag In Te Te Ag In Te Te Ag In Te Te Ag In Te Te Ag In Te Te Ag In Te Te Ag In Te Te Ag In Te Te Ag In Te Te Ag In Te Te Ag In Te Te Ag In Te Te Ag In Te Te Ag In Te O N N Ta O Ta Ta O Ta N N O O N N Ta O Ta Ta O Ta N N O O N N Ta O Ta Ta O Ta N N O O N N Ta O Ta Ta O Ta N N O O N N Ta O Ta Ta O Ta N N O O N N Ta O Ta Ta O Ta N N O O N N Ta O Ta Ta O Ta N N O O N N Ta O Ta Ta O Ta N N O O N N Ta O Ta Ta O Ta N N O O N N Ta O Ta Ta O Ta N N O O N N Ta O Ta Ta O Ta N N O O N N Ta O Ta Ta O Ta N N O", "substrate_atoms": 56, "positions_from_the_learned_potential_A": [[4.59, 5.43, 6.54], [4.15, 3.6, 8.4], [5.99, 12.59, 8.7], [1.65, 4.73, 9.85], [4.76, 1.65, 10.16], [3.06, 6.34, 11.6], [0.05, 3.26, 11.63], [4.87, 4.9, 13.2], [1.62, 1.6, 13.2], [0.0, 0.0, 14.78], [3.25, 3.25, 14.78], [4.9, 1.62, 16.37], [1.6, 4.87, 16.37], [0.0, 3.25, 17.96], [3.25, 0.0, 17.96], [1.62, 1.65, 19.54], [4.87, 4.84, 19.54], [3.25, 3.25, 21.13], [0.0, 0.0, 21.13], [1.65, 4.87, 22.72], [4.84, 1.62, 22.72], [3.4, 12.86, 24.35], [6.49, 3.23, 24.29], [4.78, 4.76, 25.88], [1.76, 1.69, 25.88], [0.6, 12.41, 26.85], [2.84, 3.53, 27.66], [1.71, 5.9, 28.38], [4.59, 11.93, 6.54], [4.15, 10.09, 8.4], [5.99, 6.09, 8.7], [1.65, 11.23, 9.85], [4.76, 8.14, 10.16], [3.06, 12.83, 11.6], [0.05, 9.76, 11.63], [4.87, 11.4, 13.2], [1.62, 8.09, 13.2], [0.0, 6.5, 14.78], [3.25, 9.74, 14.78], [4.9, 8.12, 16.37], [1.6, 11.37, 16.37], [0.0, 9.74, 17.96], [3.25, 6.5, 17.96], [1.62, 8.15, 19.54], [4.87, 11.34, 19.54], [3.25, 9.74, 21.13], [0.0, 6.5, 21.13], [1.65, 11.37, 22.72], [4.84, 8.12, 22.72], [3.16, 6.52, 24.38], [0.04, 9.69, 24.28], [4.88, 11.17, 26.01], [1.99, 8.55, 25.81], [6.46, 6.83, 26.38], [5.17, 8.59, 27.99], [2.67, 11.37, 28.36], [4.39, 10.43, 47.22], [0.85, 11.27, 46.88], [2.69, 8.13, 46.86], [2.62, 10.14, 46.47], [2.88, 12.59, 46.52], [4.14, 6.7, 46.19], [0.93, 7.46, 45.89], [5.49, 8.35, 46.09], [5.82, 10.41, 45.86], [5.52, 12.48, 45.45], [1.1, 9.38, 45.2], [3.67, 10.28, 44.86], [4.41, 6.47, 44.28], [0.6, 7.16, 43.88], [5.9, 10.59, 43.7], [2.4, 6.22, 43.41], [2.73, 8.29, 43.2], [0.76, 9.17, 43.16], [4.04, 9.87, 42.94], [2.08, 10.75, 42.84], [5.69, 6.25, 42.66], [5.39, 8.43, 42.42], [4.25, 11.83, 42.2], [0.46, 12.6, 41.86], [1.04, 8.86, 41.18], [3.73, 9.62, 40.83], [5.84, 6.51, 40.63], [5.55, 8.71, 40.37], [5.88, 10.71, 40.14], [3.92, 11.56, 40.09], [0.72, 12.31, 39.9], [2.01, 6.66, 39.84], [2.34, 8.67, 39.61], [2.05, 10.86, 39.36], [4.16, 7.76, 39.16], [0.35, 8.51, 38.81], [4.18, 11.27, 38.12], [0.38, 12.03, 37.77], [2.48, 8.92, 37.57], [2.2, 11.12, 37.32], [5.77, 6.63, 37.09], [3.82, 7.47, 37.03], [0.61, 8.23, 36.84], [5.16, 9.07, 36.79], [5.48, 11.08, 36.56], [1.95, 6.77, 36.3], [0.81, 10.17, 36.1], [3.5, 10.92, 35.75], [4.08, 7.18, 35.07], [0.29, 7.97, 34.71], [5.62, 11.36, 34.51], [2.1, 7.03, 34.27], [2.43, 9.05, 34.03], [0.48, 9.91, 33.98], [3.75, 10.63, 33.78], [1.81, 11.51, 33.72], [5.39, 7.04, 33.52], [5.11, 9.2, 33.22], [3.94, 12.6, 33.03], [3.46, 6.84, 32.69], [0.75, 9.65, 32.01], [3.4, 10.35, 31.65], [5.56, 7.28, 31.46], [5.25, 9.44, 31.15], [5.5, 11.48, 30.83], [3.57, 12.34, 31.01], [3.72, 6.56, 30.75], [1.76, 7.46, 30.83], [2.0, 9.44, 30.45], [1.67, 11.68, 30.23], [3.85, 8.48, 29.92], [0.12, 9.29, 29.63], [1.14, 3.93, 47.22], [4.1, 4.78, 46.88], [5.94, 1.64, 46.86], [5.87, 3.65, 46.47], [6.13, 6.1, 46.52], [0.9, 0.21, 46.19], [4.18, 0.96, 45.89], [2.24, 1.85, 46.09], [2.57, 3.92, 45.86], [2.27, 5.99, 45.45], [4.35, 2.89, 45.2], [0.43, 3.78, 44.86], [1.16, 12.97, 44.28], [3.85, 0.67, 43.88], [2.65, 4.1, 43.7], [5.65, 12.72, 43.41], [5.98, 1.79, 43.2], [4.0, 2.67, 43.16], [0.79, 3.37, 42.94], [5.33, 4.26, 42.84], [2.44, 12.75, 42.66], [2.15, 1.93, 42.42], [1.0, 5.33, 42.2], [3.71, 6.1, 41.86], [4.29, 2.36, 41.18], [0.48, 3.12, 40.83], [2.59, 0.02, 40.63], [2.3, 2.21, 40.37], [2.63, 4.22, 40.14], [0.68, 5.06, 40.09], [3.96, 5.81, 39.9], [5.26, 0.17, 39.84], [5.59, 2.18, 39.61], [5.3, 4.36, 39.36], [0.91, 1.26, 39.16], [3.6, 2.01, 38.81], [0.93, 4.77, 38.12], [3.62, 5.54, 37.77], [5.73, 2.43, 37.57], [5.44, 4.62, 37.32], [2.52, 0.13, 37.09], [0.57, 0.98, 37.03], [3.86, 1.73, 36.84], [1.91, 2.58, 36.79], [2.24, 4.59, 36.56], [5.19, 0.27, 36.3], [4.06, 3.67, 36.1], [0.25, 4.43, 35.75], [0.83, 0.69, 35.07], [3.53, 1.45, 34.72], [2.4, 4.86, 34.52], [5.33, 0.53, 34.29], [5.69, 2.54, 34.07], [3.75, 3.42, 34.0], [0.53, 4.15, 33.8], [5.06, 4.98, 33.72], [2.14, 0.56, 33.51], [1.88, 2.71, 33.24], [0.7, 6.1, 33.07], [0.12, 0.35, 32.68], [4.07, 2.98, 32.03], [0.19, 3.91, 31.72], [2.25, 0.85, 31.46], [1.97, 2.93, 31.16], [2.39, 4.95, 31.12], [0.39, 5.82, 30.98], [0.32, 0.17, 30.78], [4.9, 0.81, 30.48], [5.24, 3.11, 30.51], [5.1, 5.11, 30.1], [0.47, 2.07, 30.03], [3.4, 2.89, 29.59]], "relaxed_positions_A": [[4.59, 5.43, 6.54], [4.15, 3.6, 8.4], [5.99, 12.59, 8.7], [1.65, 4.73, 9.85], [4.76, 1.65, 10.16], [3.06, 6.34, 11.6], [0.05, 3.26, 11.63], [4.87, 4.9, 13.2], [1.62, 1.6, 13.2], [0.0, 0.0, 14.78], [3.25, 3.25, 14.78], [4.9, 1.62, 16.37], [1.6, 4.87, 16.37], [0.0, 3.25, 17.96], [3.25, 0.0, 17.96], [1.62, 1.65, 19.54], [4.87, 4.84, 19.54], [3.25, 3.25, 21.13], [0.0, 0.0, 21.13], [1.65, 4.87, 22.72], [4.84, 1.62, 22.72], [3.37, 12.87, 24.32], [6.5, 3.23, 24.29], [4.8, 4.78, 25.89], [1.8, 1.7, 25.89], [0.63, 12.48, 26.91], [2.89, 3.54, 27.65], [1.74, 5.91, 28.41], [4.59, 11.93, 6.54], [4.15, 10.09, 8.4], [5.99, 6.09, 8.7], [1.65, 11.23, 9.85], [4.76, 8.14, 10.16], [3.06, 12.83, 11.6], [0.05, 9.76, 11.63], [4.87, 11.4, 13.2], [1.62, 8.09, 13.2], [0.0, 6.5, 14.78], [3.25, 9.74, 14.78], [4.9, 8.12, 16.37], [1.6, 11.37, 16.37], [0.0, 9.74, 17.96], [3.25, 6.5, 17.96], [1.62, 8.15, 19.54], [4.87, 11.34, 19.54], [3.25, 9.74, 21.13], [0.0, 6.5, 21.13], [1.65, 11.37, 22.72], [4.84, 8.12, 22.72], [3.14, 6.53, 24.37], [0.02, 9.71, 24.28], [4.91, 11.3, 26.05], [2.03, 8.62, 25.77], [6.6, 6.77, 26.26], [5.14, 8.51, 27.86], [2.77, 11.39, 28.36], [4.39, 10.42, 47.24], [0.85, 11.26, 46.9], [2.69, 8.12, 46.88], [2.62, 10.13, 46.49], [2.88, 12.58, 46.54], [4.15, 6.69, 46.22], [0.93, 7.44, 45.92], [5.49, 8.34, 46.12], [5.82, 10.4, 45.88], [5.52, 12.47, 45.48], [1.11, 9.37, 45.23], [3.68, 10.26, 44.89], [4.41, 6.45, 44.3], [0.61, 7.15, 43.9], [5.9, 10.58, 43.73], [2.41, 6.21, 43.44], [2.73, 8.28, 43.23], [0.76, 9.16, 43.19], [4.04, 9.85, 42.97], [2.08, 10.74, 42.86], [5.69, 6.24, 42.68], [5.4, 8.41, 42.44], [4.25, 11.82, 42.22], [0.46, 12.58, 41.89], [1.04, 8.85, 41.2], [3.73, 9.61, 40.85], [5.84, 6.5, 40.65], [5.55, 8.69, 40.4], [5.88, 10.7, 40.17], [3.93, 11.54, 40.11], [0.72, 12.3, 39.92], [2.02, 6.65, 39.87], [2.35, 8.66, 39.63], [2.05, 10.84, 39.38], [4.16, 7.74, 39.18], [0.36, 8.5, 38.83], [4.19, 11.26, 38.15], [0.38, 12.02, 37.8], [2.49, 8.91, 37.59], [2.2, 11.1, 37.34], [5.78, 6.61, 37.11], [3.82, 7.46, 37.06], [0.61, 8.21, 36.86], [5.16, 9.06, 36.81], [5.49, 11.07, 36.58], [1.95, 6.76, 36.33], [0.81, 10.15, 36.12], [3.5, 10.91, 35.77], [4.08, 7.17, 35.09], [0.28, 7.95, 34.75], [5.62, 11.35, 34.53], [2.1, 7.02, 34.28], [2.43, 9.03, 34.05], [0.48, 9.9, 33.99], [3.76, 10.61, 33.78], [1.81, 11.5, 33.75], [5.4, 7.03, 33.53], [5.11, 9.18, 33.25], [3.95, 12.59, 33.05], [3.45, 6.83, 32.73], [0.75, 9.64, 32.05], [3.41, 10.35, 31.67], [5.56, 7.27, 31.48], [5.26, 9.41, 31.15], [5.53, 11.48, 30.89], [3.58, 12.33, 31.01], [3.7, 6.56, 30.78], [1.74, 7.45, 30.88], [1.99, 9.43, 30.47], [1.68, 11.67, 30.24], [3.84, 8.45, 29.98], [0.13, 9.3, 29.66], [1.14, 3.92, 47.24], [4.1, 4.76, 46.9], [5.94, 1.62, 46.88], [5.87, 3.63, 46.49], [6.13, 6.08, 46.54], [0.9, 0.19, 46.22], [4.18, 0.95, 45.92], [2.24, 1.84, 46.12], [2.58, 3.9, 45.88], [2.28, 5.97, 45.48], [4.36, 2.87, 45.23], [0.43, 3.77, 44.89], [1.16, 12.95, 44.3], [3.85, 0.65, 43.9], [2.65, 4.08, 43.73], [5.66, 12.7, 43.44], [5.98, 1.78, 43.23], [4.01, 2.66, 43.19], [0.79, 3.36, 42.97], [5.33, 4.24, 42.86], [2.45, 12.73, 42.68], [2.15, 1.91, 42.44], [1.0, 5.32, 42.22], [3.71, 6.09, 41.89], [4.29, 2.35, 41.2], [0.49, 3.11, 40.85], [2.59, 0.0, 40.65], [2.31, 2.2, 40.4], [2.63, 4.2, 40.17], [0.68, 5.05, 40.11], [3.97, 5.8, 39.92], [5.27, 0.15, 39.87], [5.59, 2.16, 39.63], [5.3, 4.35, 39.38], [0.92, 1.24, 39.18], [3.61, 2.0, 38.83], [0.94, 4.76, 38.15], [3.63, 5.52, 37.8], [5.74, 2.41, 37.59], [5.45, 4.61, 37.34], [2.53, 0.12, 37.11], [0.57, 0.96, 37.06], [3.86, 1.72, 36.86], [1.91, 2.56, 36.81], [2.24, 4.57, 36.58], [5.2, 0.26, 36.33], [4.06, 3.66, 36.12], [0.25, 4.41, 35.77], [0.83, 0.67, 35.09], [3.53, 1.44, 34.75], [2.4, 4.85, 34.54], [5.33, 0.52, 34.3], [5.7, 2.52, 34.09], [3.75, 3.4, 34.02], [0.53, 4.13, 33.81], [5.06, 4.97, 33.75], [2.14, 0.54, 33.53], [1.89, 2.69, 33.27], [0.7, 6.09, 33.1], [0.13, 0.35, 32.71], [4.08, 2.97, 32.06], [0.19, 3.89, 31.74], [2.26, 0.82, 31.49], [1.99, 2.91, 31.17], [2.39, 4.92, 31.17], [0.39, 5.81, 30.99], [0.33, 0.14, 30.81], [4.9, 0.79, 30.49], [5.25, 3.1, 30.52], [5.1, 5.09, 30.13], [0.48, 2.05, 30.04], [3.38, 2.88, 29.63]], "largest_force_eV_per_A": 0.068}, "notes_on_the_results": {"warnings": ["AgInTe₂'s bare levels, and so the dipole, are those of its partly filled plane, and may be far from a real surface's. So may the line-up, where the crystals hardly bond.", "The joined cell has rearranged, moving an atom of In in AgInTe₂ by 2.3 Å, and another search could end elsewhere.", "The crystals have begun to react or mix, and the values include that. These atoms have lost at least half of their shortest bonds to their own crystal, and are bonded to the other: 1 In of AgInTe₂ (from Te to N) and 1 Te of AgInTe₂ (from In to N)."]}, "run_times": ["structure search with the learned potential PET-MAD and D3 (200 atoms): 604 s on 16 vCPUs (AMD EPYC).", "r²SCAN+rVV10 potentials and edges of a bulk crystal in our DFT code, 2 runs (8 to 12 atoms): 6 s each on 16 vCPUs (AMD EPYC).", "HSE06 band edges of a bulk crystal in our DFT code, 2 runs (8 to 12 atoms): 8 to 16 s each on 16 vCPUs (AMD EPYC).", "r²SCAN+rVV10 relaxation of a slab in our DFT code, 3 runs (56 to 200 atoms): 139 to 1,971 s each on 16 vCPUs (AMD EPYC, Intel Xeon).", "r²SCAN+rVV10 single point of a slab in our DFT code, 3 runs (56 to 200 atoms): 42 to 482 s each on 16 vCPUs (AMD EPYC, Intel Xeon)."]}